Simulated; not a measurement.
{"material": "amorphous Ge₂₀S₅₃.₆Se₂₆.₄", "family": "chalcogenide glasses", "design": {"Ge": 20, "As": 0, "Sb": 0, "Si": 0, "Ga": 0, "chalcogens": {"S": 67, "Se": 33}}, "nominal_atomic_percent": {"Ge": 20, "S": 53.6, "Se": 26.4}, "method": "One small cell of this glass, which a learned potential quenched from the melt. r²SCAN-D3 in the DFT code relaxed the atoms without spin, in a cell whose volume the potential had set, and HSE06 was run on the result. A gap lies between a cell's highest filled and lowest empty levels at Γ. The gap without tail states leaves about four orbitals per hundred atoms out of each band. The formation energy is from the elements' crystals, with no correction. The quench is many orders of magnitude faster than any real melt's, and the glass has no hydrogen or pores, so a deposited film may be denser or lighter. This composition may crystallise or unmix when it is really melted. In tests r²SCAN-D3 lowered the potential's resting cells by 20 to 75 meV/atom, so the potential's structures are approximate.", "check_against_measurements": "None of these values has been checked against measurements.", "atoms_in_the_cell": {"Ge": 16, "S": 43, "Se": 21}, "shows_crystalline_order": false, "formation_energy_ev_per_atom": -0.114, "r2scan_gap_ev": 0.572, "r2scan_gap_without_tail_states_ev": 1.866, "hse06_gap_ev": 1.056, "hse06_gap_without_tail_states_ev": 2.554, "relaxation": {"converged": true, "steps": 44, "energy_change_ev": -4.623, "largest_force_left_ev_per_angstrom": 0.022}, "structure_from_the_learned_potential": {"cubic_cell_side_angstrom": 13.487, "positions_angstrom": {"Ge": [[0.917, 5.456, 6.785], [2.188, 7.555, 4.48], [3.0, 12.636, 1.57], [3.44, 10.159, 12.795], [10.694, 10.312, 12.952], [10.199, 2.057, 10.424], [9.922, 12.551, 10.569], [6.241, 7.195, 7.799], [0.903, 4.74, 10.222], [12.115, 4.021, 12.574], [8.28, 1.033, 7.599], [1.897, 9.503, 2.301], [10.62, 12.67, 5.775], [5.32, 1.834, 1.5], [8.106, 4.251, 8.769], [4.482, 8.646, 9.875]], "S": [[3.7, 1.746, 10.039], [8.305, 6.356, 8.068], [3.845, 0.802, 2.821], [11.91, 5.82, 4.646], [9.054, 8.757, 12.764], [1.649, 6.176, 13.147], [8.684, 0.988, 1.976], [7.867, 1.884, 3.611], [12.305, 4.734, 6.355], [0.379, 8.24, 3.369], [3.681, 8.348, 2.994], [11.544, 12.765, 3.725], [8.31, 5.687, 0.114], [1.456, 9.527, 0.124], [11.663, 0.369, 10.13], [10.706, 7.375, 5.217], [1.782, 11.574, 3.116], [2.592, 5.707, 11.373], [11.912, 10.315, 1.335], [2.232, 5.39, 4.963], [0.183, 2.962, 11.351], [2.567, 5.241, 1.144], [1.755, 4.028, 8.286], [7.016, 4.169, 10.738], [4.635, 11.353, 0.768], [4.511, 6.542, 9.057], [9.615, 12.25, 12.751], [2.631, 9.873, 9.488], [10.292, 3.759, 9.027], [9.654, 7.178, 0.462], [12.699, 6.199, 9.954], [4.332, 2.775, 13.208], [11.672, 6.091, 11.743], [1.242, 13.135, 7.891], [0.23, 0.979, 1.148], [0.391, 12.015, 6.363], [7.148, 2.941, 7.241], [10.314, 1.202, 6.688], [12.034, 11.472, 7.09], [4.851, 8.581, 12.08], [5.757, 6.957, 5.621], [11.303, 9.365, 9.781], [12.308, 10.156, 11.39]], "Se": [[12.601, 4.267, 1.396], [7.278, 8.367, 4.833], [3.13, 0.197, 6.869], [7.022, 0.435, 0.597], [7.005, 12.699, 6.793], [2.46, 8.763, 6.49], [2.759, 11.516, 10.972], [8.138, 0.726, 10.064], [7.571, 6.156, 11.531], [5.035, 1.287, 11.753], [8.562, 11.574, 5.361], [10.128, 2.734, 12.663], [1.612, 13.427, 13.28], [6.249, 9.467, 8.531], [10.457, 11.052, 2.838], [1.227, 3.16, 1.285], [6.466, 3.42, 2.842], [0.743, 7.647, 7.684], [4.703, 0.315, 8.618], [9.569, 10.601, 9.281], [8.913, 6.924, 3.969]]}}, "structure_relaxed_by_dft": {"cubic_cell_side_angstrom": 13.487, "positions_angstrom": {"Ge": [[0.662, 5.621, 6.868], [2.112, 7.403, 4.403], [2.789, 12.596, 1.378], [3.63, 10.151, 12.666], [10.835, 10.175, 13.187], [10.613, 1.657, 10.466], [10.36, 12.146, 10.158], [6.721, 6.91, 8.306], [1.05, 4.858, 10.433], [12.181, 3.811, 12.64], [8.536, 1.237, 7.423], [2.115, 9.312, 2.25], [10.612, 13.034, 5.308], [4.875, 2.07, 1.103], [8.647, 4.196, 9.325], [4.829, 8.164, 10.251]], "S": [[2.953, 0.623, 10.346], [8.85, 6.312, 8.742], [3.457, 0.937, 2.455], [11.738, 5.858, 4.673], [9.045, 8.887, 0.113], [1.982, 5.951, 0.118], [8.186, 2.501, 1.574], [7.308, 3.065, 3.301], [12.023, 4.907, 6.473], [0.42, 8.223, 3.194], [3.766, 7.975, 3.01], [10.075, 13.362, 3.161], [8.213, 5.888, 0.757], [1.75, 9.342, 0.065], [12.058, 0.063, 9.847], [10.881, 7.709, 4.914], [2.188, 11.349, 3.13], [2.693, 5.749, 11.67], [11.858, 10.702, 1.6], [1.854, 5.271, 5.001], [0.318, 2.971, 11.393], [2.703, 4.576, 1.412], [1.841, 4.441, 8.38], [7.633, 3.783, 11.286], [4.607, 11.735, 0.364], [5.192, 6.03, 9.677], [9.663, 11.869, 12.251], [2.731, 8.758, 9.826], [10.751, 3.432, 9.168], [9.883, 7.051, 0.703], [12.731, 6.113, 10.079], [4.037, 2.896, 12.642], [11.632, 5.848, 11.808], [0.735, 1.584, 6.492], [13.27, 0.426, 1.561], [0.172, 0.431, 4.883], [7.397, 3.096, 7.768], [10.499, 1.492, 6.443], [12.681, 12.207, 5.557], [5.213, 8.592, 12.411], [6.145, 6.504, 6.195], [10.727, 8.763, 10.451], [12.263, 9.253, 11.742]], "Se": [[12.53, 4.049, 1.476], [7.184, 8.281, 5.372], [2.928, 1.424, 6.706], [6.901, 0.805, 0.876], [7.236, 13.18, 6.216], [2.453, 8.618, 6.407], [2.978, 10.864, 10.489], [8.575, 0.36, 9.758], [7.209, 5.724, 12.268], [4.851, 1.75, 10.968], [8.958, 11.582, 6.276], [10.564, 2.04, 12.738], [0.96, 13.063, 13.417], [6.483, 9.191, 8.867], [9.972, 11.212, 2.686], [0.847, 2.566, 1.681], [5.398, 3.988, 2.436], [0.37, 7.951, 7.237], [3.428, 13.318, 8.364], [10.766, 10.244, 8.828], [8.875, 7.572, 3.95]]}}, "run_times": ["a learned potential's quench at 0.5 K/ps in LAMMPS, 4 melts to a run, 4 runs (399 to 401 atoms): 4,703 to 6,711 s each on 4 vCPUs (AMD EPYC).", "a learned potential's quench of 6 small cells in LAMMPS (80 atoms): 237 s on 4 vCPUs (AMD EPYC).", "r²SCAN-D3 relaxation, 6 runs (79 to 80 atoms): 80 to 629 s each on 16 vCPUs (AMD EPYC, Intel Xeon).", "r²SCAN-D3 single point, 6 runs (79 to 80 atoms): 7 to 23 s each on 16 vCPUs (AMD EPYC, Intel Xeon).", "HSE06 single point, 6 runs (79 to 80 atoms): 24 to 64 s each on 16 vCPUs (AMD EPYC, Intel Xeon)."]}